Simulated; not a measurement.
{"material": "I4/mmm TiAl₃(101) on P2₁2₁2₁ BaSiO₃(001)", "family": "metals on semiconductors and insulators", "design": {"substrate": "BaSiO3", "film": "TiAl3", "fit": 1}, "method": "One abrupt interface between two stoichiometric slabs in vacuum, at 0 K, with the film strained to the substrate. Indices are on the axes of each space group's standard setting. Each crystal was relaxed beforehand in r²SCAN+rVV10 in VASP. The learned potential PET-MAD ranked its faces and endings, and with D3 chose the arrangement, and but for magnetic metals and some other magnets set the film's thinning and inner displacements and each slab's far face, which DFT holds as they are. r²SCAN+rVV10 in our DFT code (PAW, 480 eV, dipole correction) relaxed up to 6 Å on each side of the interface, and the same atoms of each slab alone, for up to three pairs of endings. The values are those of the pair with the highest work of separation less the cost of its two cuts, which is the potential's less what the bare slabs gain in DFT. Band edges are those of the unstrained bulk crystals in HSE06, plus any spin–orbit shift from r²SCAN in VASP, lined up by the atoms' potentials in each slab's middle, and followed to the interface along any field there.", "check_against_measurements": {"summary": "The barriers were compared with published measurements on 249 pairs, whatever face was measured and with a pair's two barriers related by its measured gap, and were 0.45 eV off for electrons and 0.53 for holes (root mean square), with the largest misses on wide gaps. Their differences between two substrates under one metal beat predicting none, though for electrons only narrowly without the gaps of over 5 eV, but those between two metals on one substrate didn't: they were 0.44 eV off against 0.38, though 70% of those measured at 0.2 eV or more had the right sign. The works were compared with those of 62 pairs, mostly from liquid drops on ceramics or glass and then raised by 28% (the median by which the solid metals' calculated surface energies exceed their liquids' measured surface tensions), and were 0.76 J/m² too high on average, most of all on nitrides, SiC and diamond, and their differences were worse than predicting none (1.04 against 0.54 J/m²). The dipole is unchecked. Where two metals' barriers were calculated to differ by 0.65 eV or more, the measured difference was typically a third of that, so a ranking of metals is the calculation's, and may not hold in real contacts. The 25 electron barriers that were calculated at 0.6 eV or less, with 1.5 eV or more for holes, were 0.5 eV too low on average. About a fifth of the library was added after this comparison: most of its magnets, ordered alloys and semimetals, every crystal of over 24 atoms, and those with Pr, Nd or a noble gas. Eleven electron barriers with those metals, seven of them Cr's, were then 0.77 eV off, or 0.43 without Cr on BN, which was 2.2 eV too low. Three more were stopped unfinished.", "properties": {"electron barrier": {"bar": "missed, with an error in a change of substrate of 0.63 eV, against a bar of 0.40 and 1.31 for predicting no change", "least_change_taken_as_resolved": "0.65 eV"}, "hole barrier": {"bar": "missed, with an error in a change of substrate of 0.80 eV, against a bar of 0.40 and 1.71 for predicting no change", "least_change_taken_as_resolved": "0.8 eV"}}, "failed": {"a barrier's change between two metals on one substrate": "an error of 0.44 eV, against a bar of 0.40 and 0.38 for predicting no change", "work of separation": "an error in a change of 1.04 J/m², against a bar of 0.45 and 0.54 for predicting no change"}}, "known_limit": "Against measurements of liquid metals on crystals with a gap, this method's works of separation did worse than predicting no change. They are those of ideal, clean faces, and can be many times the measured ones, above all on diamond, SiC and nitrides.", "warnings": ["Nothing tests how far the two crystals would react in time, or whether this interface could be grown. Other faces, endings or oxygen contents can give very different values."], "caution": "Some of these results are doubtful; see the notes after them.", "substrate": {"formula": "BaSiO3", "space_group": "P2_12_12_1", "lattice_lengths_A": [4.569, 5.577, 12.419], "face": "(001)", "cells_in_the_ending": 1, "outer_planes_before_relaxing": "O, Ba at 0.3 Å, SiO at 1.0 Å, O at 1.5 Å", "on_the_relaxed_bare_face": "each element's outermost atom lies at a depth of 0.0 Å for O, 0.3 Å for Ba and 1.1 Å for Si", "hse06_gap_eV": 6.46, "r2scan_rvv10_gap_without_spin_orbit_coupling_eV": 5.34, "spin_orbit_coupling_included": true, "bare_ionisation_energy_eV": 6.37, "bare_electron_affinity_eV": -0.09}, "film": {"formula": "TiAl3", "space_group": "I4/mmm", "lattice_lengths_A": [3.816, 3.816, 8.548], "face": "(101)", "cells_in_the_ending": 1, "outer_planes_before_relaxing": "Al, Al at 0.9 Å, Ti at 1.7 Å, Al at 2.6 Å", "on_the_relaxed_bare_face": "each element's outermost atom lies at a depth of 0.0 Å for Al and 1.6 Å for Ti", "note": "The lattice lengths are the unstrained crystal's, and the bare levels the strained film's.", "bare_work_function_eV": 3.94}, "fit": "3 cells of TiAl₃(101) on 2 of BaSiO₃(001), with [1-3-1] along [110], in 51.0 Å² and 108 atoms; the film is strained by −2.4% and −2.6% in the plane and +1.4% along its normal", "values": {"electron_barrier_eV": 0.43, "hole_barrier_eV": 6.03, "work_of_separation_J_per_m2": 1.03, "shortest_distance_across_A": 1.87, "interface_dipole_eV": 3.6}, "standard_errors": {}, "definitions": {"electron_barrier_eV": "The substrate's conduction edge less the Fermi level.", "hole_barrier_eV": "The Fermi level less the substrate's valence edge.", "work_of_separation_J_per_m2": "The energy to part the interface into two relaxed slabs, with the film still strained.", "shortest_distance_across_A": "The shortest distance between an atom of the substrate and one of the film.", "interface_dipole_eV": "How far joining raises the film's levels against the substrate's, from where a common vacuum level puts them."}, "search": ["the learned potential PET-MAD, with D3's dispersion, relaxed 32 placings of 2 pairs of endings, and has a work of separation of 1.35 J/m² for this one", "BaSiO₃ ends, before relaxing and in one cell of its face, in O, Ba at 0.3 Å, SiO at 1.0 Å, O at 1.5 Å", "TiAl₃ ends, before relaxing and in one cell of its face, in Al, Al at 0.9 Å, Ti at 1.7 Å, Al at 2.6 Å"], "other_endings": ["in the same DFT with TiAl₃ ending in Al, Ti at 0.9 Å, Al at 1.7 Å, Al at 2.6 Å, which ranks 0.11 J/m² behind: electron barrier 1.83 eV, hole barrier 4.63 eV, dipole +2.75 eV and work of separation 0.92 J/m², with a bare work function of 4.48 eV for TiAl₃ and Al–O nearest across (its joined cell's furthest atom, of O, moved 0.51 Å)"], "bonding": "shortest distance across 1.87 Å (Al–O, the film's atom first); contacts within 1.17 times their covalent radii and 0.7 Å of both atoms' shortest: Al–O 5.9 per nm² at 1.87–2.06 Å, Al–Ba 3.9 per nm² at 3.37–3.41 Å", "structure": {"cell_A": [[4.569, 5.577, 0.0], [-4.569, 5.577, 0.0], [0.0, 0.0, 44.8]], "symbols": "O Ba O Si O O Si O Ba O O Ba O Si O O Si O Ba O O Ba O Si O O Si O Ba O O Ba O Si O O Si O Ba O O Ba O Si O O Si O Ba O O Ba O Si O O Si O Ba O Al Ti Al Al Al Ti Al Al Al Ti Al Al Al Ti Al Al Al Ti Al Al Al Ti Al Al Al Ti Al Al Al Ti Al Al Al Ti Al Al Al Ti Al Al Al Ti Al Al Al Ti Al Al", "substrate_atoms": 60, "positions_from_the_learned_potential_A": [[-1.1, 7.85, 6.61], [1.26, 3.79, 6.9], [3.47, 5.15, 7.4], [-0.8, 6.7, 7.67], [0.84, 1.17, 8.05], [-1.44, 7.09, 9.18], [-3.07, 7.23, 9.5], [1.21, 3.23, 9.68], [3.54, 4.53, 10.35], [-3.41, 6.24, 10.7], [-1.16, 9.01, 12.73], [1.05, 1.76, 13.06], [-1.17, 6.02, 13.64], [3.1, 4.47, 13.91], [1.48, 4.36, 14.28], [-0.81, 9.58, 15.37], [0.81, 3.89, 15.74], [1.11, 2.34, 16.0], [-1.23, 6.61, 16.59], [1.13, 4.94, 16.91], [-1.19, 7.6, 19.1], [1.27, 3.78, 19.15], [3.65, 5.07, 19.95], [-0.88, 6.51, 20.23], [0.8, 1.41, 20.84], [-1.43, 7.02, 21.74], [-2.98, 6.99, 22.29], [1.31, 2.78, 23.11], [3.54, 4.35, 22.75], [-3.25, 5.65, 23.15], [-1.1, 2.27, 6.61], [1.26, 9.37, 6.9], [-1.1, 5.15, 7.4], [-0.8, 1.13, 7.67], [0.84, 6.75, 8.05], [3.13, 7.09, 9.18], [1.5, 7.23, 9.5], [1.21, 8.8, 9.68], [-1.02, 4.53, 10.35], [1.16, 6.24, 10.7], [-1.16, 3.43, 12.73], [1.05, 7.33, 13.06], [3.4, 6.02, 13.64], [-1.47, 4.47, 13.91], [-3.09, 4.36, 14.28], [-0.81, 4.01, 15.37], [0.81, 9.47, 15.74], [1.11, 7.92, 16.0], [3.34, 6.61, 16.59], [-3.44, 4.94, 16.91], [-1.0, 2.08, 19.06], [1.22, 9.17, 19.12], [-1.27, 4.98, 19.98], [-0.71, 1.05, 20.25], [0.77, 6.45, 20.51], [3.04, 6.98, 21.66], [1.4, 7.14, 21.88], [1.11, 8.7, 21.88], [-1.06, 4.1, 22.71], [1.06, 6.24, 23.16], [0.29, 1.23, 38.19], [2.13, 6.8, 37.36], [-0.55, 3.09, 36.49], [1.35, 8.66, 35.58], [3.27, 6.8, 34.7], [0.6, 3.09, 33.8], [-2.08, 3.08, 32.95], [-0.18, 1.23, 32.06], [1.73, 6.8, 31.17], [-0.95, 3.07, 30.31], [0.96, 8.67, 29.42], [2.84, 6.81, 28.5], [0.19, 3.05, 27.68], [-2.5, 3.12, 26.68], [-0.7, 1.24, 25.88], [1.19, 6.67, 24.95], [0.29, 8.66, 38.19], [2.13, 3.09, 37.36], [4.02, 4.95, 36.49], [1.35, 4.94, 35.58], [-1.3, 8.66, 34.7], [-3.97, 4.94, 33.8], [2.49, 4.94, 32.95], [-0.18, 8.66, 32.06], [1.73, 3.08, 31.17], [3.63, 4.96, 30.31], [0.95, 4.94, 29.42], [-1.68, 8.68, 28.56], [0.19, 10.55, 27.65], [2.09, 4.89, 26.77], [-0.54, 8.67, 25.91], [1.3, 2.91, 25.05], [0.29, 4.95, 38.19], [-2.44, 4.95, 37.36], [-0.55, 6.8, 36.49], [-3.22, 6.8, 35.58], [-1.3, 4.94, 34.7], [0.6, 6.8, 33.8], [-2.08, 6.8, 32.95], [-0.18, 4.94, 32.06], [-2.84, 4.94, 31.17], [-0.94, 6.8, 30.3], [0.95, 1.22, 29.44], [-1.7, 4.92, 28.55], [0.22, 6.81, 27.66], [-2.43, 6.83, 26.9], [-0.57, 4.91, 26.0], [-3.26, 5.26, 25.04]], "relaxed_positions_A": [[-1.1, 7.85, 6.61], [1.26, 3.79, 6.9], [3.47, 5.15, 7.4], [-0.8, 6.7, 7.67], [0.84, 1.17, 8.05], [-1.44, 7.09, 9.18], [-3.07, 7.23, 9.5], [1.21, 3.23, 9.68], [3.54, 4.53, 10.35], [-3.41, 6.24, 10.7], [-1.16, 9.01, 12.73], [1.05, 1.76, 13.06], [-1.17, 6.02, 13.64], [3.1, 4.47, 13.91], [1.48, 4.36, 14.28], [-0.81, 9.58, 15.37], [0.81, 3.89, 15.74], [1.11, 2.34, 16.0], [-1.23, 6.61, 16.59], [1.13, 4.94, 16.91], [-1.2, 7.62, 19.04], [1.24, 3.8, 19.25], [3.57, 5.09, 19.83], [-0.92, 6.53, 20.17], [0.77, 1.36, 20.74], [-1.49, 6.99, 21.68], [-3.06, 6.98, 22.23], [1.21, 2.8, 22.98], [3.46, 4.32, 22.78], [-3.35, 5.66, 23.1], [-1.1, 2.27, 6.61], [1.26, 9.37, 6.9], [-1.1, 5.15, 7.4], [-0.8, 1.13, 7.67], [0.84, 6.75, 8.05], [3.13, 7.09, 9.18], [1.5, 7.23, 9.5], [1.21, 8.8, 9.68], [-1.02, 4.53, 10.35], [1.16, 6.24, 10.7], [-1.16, 3.43, 12.73], [1.05, 7.33, 13.06], [3.4, 6.02, 13.64], [-1.47, 4.47, 13.91], [-3.09, 4.36, 14.28], [-0.81, 4.01, 15.37], [0.81, 9.47, 15.74], [1.11, 7.92, 16.0], [3.34, 6.61, 16.59], [-3.44, 4.94, 16.91], [-1.03, 2.09, 18.99], [1.19, 9.22, 19.19], [-1.27, 5.0, 19.84], [-0.77, 1.06, 20.18], [0.74, 6.48, 20.47], [3.01, 7.0, 21.59], [1.38, 7.16, 21.86], [1.06, 8.71, 21.83], [-1.11, 4.18, 22.76], [1.05, 6.24, 23.12], [0.39, 1.23, 38.22], [2.23, 6.8, 37.39], [-0.45, 3.08, 36.53], [1.45, 8.66, 35.61], [3.36, 6.8, 34.73], [0.69, 3.08, 33.84], [-1.99, 3.08, 32.98], [-0.08, 1.22, 32.09], [1.83, 6.8, 31.2], [-0.85, 3.08, 30.32], [1.05, 8.66, 29.43], [2.91, 6.81, 28.5], [0.26, 3.05, 27.69], [-2.42, 3.1, 26.63], [-0.63, 1.23, 25.89], [1.12, 6.69, 24.94], [0.39, 8.66, 38.22], [2.23, 3.08, 37.39], [4.12, 4.94, 36.53], [1.45, 4.94, 35.61], [-1.21, 8.66, 34.73], [-3.88, 4.94, 33.84], [2.58, 4.94, 32.98], [-0.08, 8.66, 32.09], [1.83, 3.08, 31.2], [3.72, 4.95, 30.31], [1.05, 4.94, 29.43], [-1.62, 8.67, 28.54], [0.27, 10.54, 27.67], [2.17, 4.9, 26.71], [-0.48, 8.67, 25.9], [1.16, 2.97, 25.03], [0.39, 4.94, 38.22], [-2.34, 4.94, 37.39], [-0.45, 6.8, 36.53], [-3.12, 6.8, 35.61], [-1.21, 4.94, 34.73], [0.69, 6.8, 33.84], [-1.99, 6.8, 32.98], [-0.08, 4.94, 32.09], [-2.74, 4.94, 31.2], [-0.85, 6.8, 30.3], [1.06, 1.22, 29.44], [-1.64, 4.92, 28.53], [0.29, 6.8, 27.67], [-2.37, 6.83, 26.79], [-0.53, 4.92, 25.99], [-3.37, 5.17, 25.02]], "largest_force_eV_per_A": 0.023}, "notes_on_the_results": {"warnings": ["The slab of BaSiO₃ carries a field, by which its levels are put 0.29 eV lower at the interface than in its middle. The values are less sure for that."]}, "run_times": ["structure search with the learned potential PET-MAD and D3 (108 atoms): 292 s on 16 vCPUs (AMD EPYC).", "r²SCAN+rVV10 potentials and edges of a bulk crystal in our DFT code (20 atoms): 14 s on 16 vCPUs (AMD EPYC).", "HSE06 band edges of a bulk crystal in our DFT code (20 atoms): 12 s on 16 vCPUs (AMD EPYC).", "r²SCAN+rVV10 relaxation of a slab in our DFT code (108 atoms): 1,163 s on 16 vCPUs (AMD EPYC).", "r²SCAN+rVV10 single point of a slab in our DFT code (108 atoms): 1,886 s on 16 vCPUs (Intel Xeon).", "r²SCAN+rVV10 relaxation of a slab in our DFT code, 3 runs (48 to 60 atoms): 30 to 160 s each on 16 vCPUs (AMD EPYC, Intel Xeon).", "r²SCAN+rVV10 single point of a slab in our DFT code, 4 runs (48 to 108 atoms): 20 to 179 s each on 16 vCPUs (AMD EPYC, Intel Xeon).", "r²SCAN+rVV10 relaxation of a slab in our DFT code (108 atoms): 423 s on 16 vCPUs (AMD EPYC)."]}